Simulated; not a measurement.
{"formula": "Ag3SbSe4", "space_group": "Pmn2_1", "property": "orbital make-up of the electronic states", "method": {"name": "r²SCAN+rVV10, with Löwdin's projections of the states", "program": "our DFT code", "known_error": "In our tests on 61 crystals, our DFT code and VASP agreed within 0.05 eV on a centre and 1 point on a share nine times in ten, but another choice of orbitals often changes a share by 10 to 60% of itself, and typically moves a centre by 0.1 eV, or by 0.3 for an early metal's d and 0.7 for a metal's p."}, "notes": ["Our DFT code projects the states on free atoms' orbitals, made orthogonal by Löwdin's method, and our own script averages over energy, so counts and shares are approximate.", "A shell's centre is the mean energy of the middle 80% of its filled states, over all its element's atoms, and its marks are the means around their 10% and 90% points. Its count includes its share of the bonds, so a formally empty shell has one too.", "Energies are from the valence-band top, and states are counted down to −12 eV, or −17 for Sb 5s, Sb 5p and Se 4p. A shell may have gaps between its marks, so its centre is a mean and needn't be a level. Weight in a distant band can pull a mark far out, and the centre too.", "The shares of the highest filled and the lowest empty state are means over any states that are degenerate with them. Those within 0.3 eV can differ, since a flatter band nearby can outweigh that state.", "The rest of the states lies in shells that aren't named, such as most elements' outer s, or in no orbital, as between the atoms. Most metals' empty p shells aren't projected on, so their neighbours' counts and shares take in part of that weight.", "These states are calculated without spin–orbit coupling, which would split Sb 5p and Se 4p.", "The remaining notes are on the crystal's structure and ground state.", "r²SCAN+rVV10 puts Cu's and Ag's filled d levels too high, so such a compound's gap is typically 0.6 to 1.1 eV too narrow, and can close."], "caution": "The crystal's structure or ground state is in some doubt; see the notes after the results.", "structure": {"cell": {"a": 8.137, "b": 7.531, "c": 6.805}, "sites": [["Ag", "2a", 0, 0.1641, 0], ["Ag", "4b", 0.203, 0.2804, 0.3669], ["Sb", "2a", 0, 0.8039, 0.3981], ["Se", "2a", 0, 0.0964, 0.5783], ["Se", "2a", 0, 0.8192, 0.0285], ["Se", "4b", 0.2454, 0.6238, 0.5025]], "relaxed_in": "r²SCAN+rVV10", "starting_structure": "a guess, made by putting other elements into another crystal's structure, and relaxing or resizing it with learned potentials"}, "values": {"filled_shells": {"Ag 4d": {"electrons_per_atom": 9.8, "centre_eV": -3.58, "lower_mark_eV": -4.7, "upper_mark_eV": -1.9}, "Sb 5s": {"electrons_per_atom": 1.5, "centre_eV": -10.67, "lower_mark_eV": -14.5, "upper_mark_eV": -7.3}, "Sb 5p": {"electrons_per_atom": 2.6, "centre_eV": null, "lower_mark_eV": null, "upper_mark_eV": -2.2}, "Se 4p": {"electrons_per_atom": 4.6, "centre_eV": -2.91, "lower_mark_eV": -5.4, "upper_mark_eV": -0.6}}, "shares_within_0.3_eV_of_the_valence_band_top_percent": {"Se 4p": 73, "Ag 4d": 23, "Sb 5p": 1, "the rest": 3}, "shares_within_0.3_eV_of_the_conduction_band_bottom_percent": {"Se 4p": 51, "Sb 5s": 14, "Ag 4d": 6, "the rest": 29}, "shares_of_the_highest_filled_state_percent": {"Se 4p": 76, "Ag 4d": 22, "Sb 5p": 1, "the rest": 1}, "shares_of_the_lowest_empty_state_percent": {"Se 4p": 44, "Sb 5s": 14, "Ag 4d": 6, "the rest": 36}}, "ground_state": {"method": "r²SCAN+rVV10", "program": "our DFT code", "energy_above_hull_meV_per_atom": 46, "magnetic_order": "none"}, "notes_on_the_results": {"notes": ["Part of Sb 5p lies far down, among the s bands, which pull its lower mark down to −13.3 eV, and can pull its centre too, which comes out at −5.58 eV, so neither is given as a value.", "The remaining notes are on the crystal's structure and ground state.", "The crystal's relaxation moved far from the starting structure.", "The ground state's band edges weren't searched for again with spin–orbit coupling, so its gap with that may be too wide."]}, "run_times": {"this_property": ["Our DFT code, r²SCAN+rVV10 single point with density of states (16 atoms, 80 k-points, 448-point k-mesh for the density of states): 78 s on 16 vCPUs (AMD EPYC)."]}}